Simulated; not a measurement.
{"material": "P4₂/mnm GeO₂(110) on P-4m2 AlGaAs₂(100) [zincblende (110)]", "family": "junctions of semiconductors and insulators", "design": {"substrate": "AlGaAs2", "film": "GeO2", "fit": 1}, "method": "One abrupt interface between two stoichiometric slabs in vacuum, at 0 K, with the film strained to the substrate. Indices are on the axes of each space group's standard setting. Each crystal was relaxed beforehand in r²SCAN+rVV10 in VASP. The learned potential PET-MAD ranked its faces and endings, and with D3 chose the arrangement, and but for magnetic metals and some other magnets set the film's thinning and inner displacements and each slab's far face, which DFT holds as they are. r²SCAN+rVV10 in our DFT code (PAW, 480 eV, dipole correction) relaxed up to 6 Å on each side of the interface, and the same atoms of each slab alone, for up to three pairs of endings. The values are those of the pair with the highest work of separation less the cost of its two cuts, which is the potential's less what the bare slabs gain in DFT. Band edges are those of the unstrained bulk crystals in HSE06, plus any spin–orbit shift from r²SCAN in VASP, lined up by the atoms' potentials in each slab's middle, and followed to the interface along any field there.", "check_against_measurements": {"summary": "The valence offsets were compared with published measurements on 103 pairs, whatever face was measured, and the conduction offsets on 40, many of them derived from measured gaps. They were 0.91 and 0.93 eV off (root mean square). Half of the valence offsets were within 0.38 eV, but 19 missed by over 1 eV, and the worst by 3.9 eV. Sorted afterwards, those with a face that is said to be made neutral by a partly filled plane, or with a warning of a field, did no better than predicting no change, and those with a gap of over 6 eV were about 1.2 eV off. The work and the dipole are unchecked. About a fifth of the library was added after this comparison: most of its magnets, ordered alloys and semimetals, every crystal of over 24 atoms, and those with Pr, Nd or a noble gas.", "properties": {"valence offset": {"bar": "missed, with a mean error in a change of 0.92 eV, against a bar of 0.35 and 1.76 for predicting no change", "least_change_taken_as_resolved": "0.95 eV"}, "conduction offset": {"bar": "missed, with a mean error in a change of 0.70 eV, against a bar of 0.35 and 1.42 for predicting no change", "least_change_taken_as_resolved": "0.95 eV"}}}, "warnings": ["Under this face, AlGaAs₂'s ordered cell has planes with unlike shares of Ga and Al, where a random alloy's are alike. So its bare levels and the values belong to this ordering and ending, and needn't be the alloy's.", "AlGaAs₂ is a small ordered cell, which stands for a crystal whose mixed atoms are usually disordered. Its gap and band edges may differ from a random one's by a few tenths of an eV.", "Nothing tests how far the two crystals would react in time, or whether this interface could be grown. Other faces, endings or oxygen contents can give very different values."], "caution": "Some of these results are doubtful; see the notes after them.", "substrate": {"formula": "AlGaAs2", "space_group": "P-4m2", "lattice_lengths_A": [3.996, 3.996, 5.672], "face": "(100)", "cells_in_the_ending": 1, "outer_planes_before_relaxing": "AlAs, GaAs at 2.0 Å", "on_the_relaxed_bare_face": "each element's outermost atom lies at a depth of 0.0 Å for As, 0.7 Å for Al and 2.1 Å for Ga", "hse06_gap_eV": 1.75, "r2scan_rvv10_gap_without_spin_orbit_coupling_eV": 1.46, "spin_orbit_coupling_included": true, "bare_ionisation_energy_eV": 5.42, "bare_electron_affinity_eV": 3.67}, "film": {"formula": "GeO2", "space_group": "P4_2/mnm", "lattice_lengths_A": [4.4, 4.4, 2.875], "face": "(110)", "cells_in_the_ending": 1, "outer_planes_before_relaxing": "O, Ge₂O₂ at 1.2 Å, O at 2.4 Å", "on_the_relaxed_bare_face": "each element's outermost atom lies at a depth of 0.0 Å for O and 1.1 Å for Ge", "note": "The lattice lengths are the unstrained crystal's, and the bare levels the strained film's.", "hse06_gap_eV": 3.75, "r2scan_rvv10_gap_without_spin_orbit_coupling_eV": 2.51, "spin_orbit_coupling_included": true, "bare_ionisation_energy_eV": 9.54, "bare_electron_affinity_eV": 5.79}, "fit": "4 cells of GeO₂(110) on 3 of AlGaAs₂(100), with [001] along [001], in 68.0 Å² and 216 atoms; the film is strained by −1.4% and −3.7% in the plane and +0.6% along its normal", "values": {"valence_offset_eV": -2.41, "conduction_offset_eV": -0.41, "work_of_separation_J_per_m2": 1.02, "shortest_distance_across_A": 1.8, "interface_dipole_eV": 1.71, "alignment": "staggered (type II), with the lower conduction edge in GeO₂ and the higher valence edge in AlGaAs₂"}, "standard_errors": {}, "definitions": {"valence_offset_eV": "The film's valence edge less the substrate's.", "conduction_offset_eV": "The film's conduction edge less the substrate's.", "work_of_separation_J_per_m2": "The energy to part the interface into two relaxed slabs, with the film still strained.", "shortest_distance_across_A": "The shortest distance between an atom of the substrate and one of the film.", "interface_dipole_eV": "How far joining raises the film's levels against the substrate's, from where a common vacuum level puts them."}, "search": ["the learned potential PET-MAD, with D3's dispersion, relaxed 32 placings of 2 pairs of endings, and has a work of separation of 0.96 J/m² for this one", "AlGaAs₂ ends, before relaxing and in one cell of its face, in AlAs, GaAs at 2.0 Å", "GeO₂ ends, before relaxing and in one cell of its face, in O, Ge₂O₂ at 1.2 Å, O at 2.4 Å", "AlGaAs₂'s indices are on its ordered cell's axes, and its (100) is the (110) face of its parent zincblende"], "other_endings": ["in the same DFT with AlGaAs₂ ending in GaAs, AlAs at 2.0 Å, which ranks 0.39 J/m² behind: valence offset −2.42 eV, conduction offset −0.42 eV, dipole +1.61 eV and work of separation 0.63 J/m², with a bare ionisation energy of 5.51 eV for AlGaAs₂ and O–As nearest across (its joined cell's furthest atom, of Ge, moved 0.84 Å)"], "bonding": "shortest distance across 1.80 Å (O–Al, the film's atom first); contacts within 1.17 times their covalent radii and 0.7 Å of both atoms' shortest: O–Al 2.9 per nm² at 1.80–1.85 Å, O–As 1.5 per nm² at 1.93 Å, Ge–As 1.5 per nm² at 2.46 Å, Ge–Al 1.5 per nm² at 2.52 Å", "structure": {"cell_A": [[0.0, 5.672, 0.0], [-11.988, 0.0, 0.0], [0.0, 0.0, 56.0]], "symbols": "Ga As Al As Ga As Al As Ga As Al As Ga As Al As Ga As Al As Ga As Al As Ga As Al As Ga As Al As Ga As Al As Ga As Al As Ga As Al As Ga As Al As Ga As Al As Ga As Al As Ga As Al As Ga As Al As Ga As Al As Ga As Al As O Ge Ge O O O O Ge Ge O O O O Ge Ge O O O O Ge Ge O O O O Ge Ge O O O O Ge Ge O O O O Ge Ge O O O O Ge Ge O O O O Ge Ge O O O O Ge Ge O O O O Ge Ge O O O O Ge Ge O O O O Ge Ge O O O O Ge Ge O O O O Ge Ge O O O O Ge Ge O O O O Ge Ge O O O O Ge Ge O O O O Ge Ge O O O O Ge Ge O O O O Ge Ge O O O O Ge Ge O O O O Ge Ge O O O O Ge Ge O O O", "substrate_atoms": 72, "positions_from_the_learned_potential_A": [[-7.99, 5.25, 7.71], [-6.0, 4.08, 7.01], [-5.99, 2.85, 9.15], [-7.99, 1.43, 9.26], [-7.99, 5.65, 11.26], [-5.99, 4.22, 11.22], [-5.99, 2.84, 13.24], [-7.99, 1.42, 13.24], [-7.99, 0.0, 15.24], [-5.99, 4.25, 15.24], [-5.99, 2.84, 17.24], [-7.99, 1.42, 17.24], [-7.99, 0.0, 19.23], [-5.99, 4.25, 19.23], [-5.99, 2.84, 21.23], [-7.99, 1.42, 21.23], [-7.99, 0.0, 23.23], [-5.99, 4.25, 23.23], [-5.95, 2.85, 25.23], [-7.97, 1.43, 25.25], [-7.95, 5.51, 27.1], [-5.88, 4.3, 27.21], [-6.09, 2.96, 29.19], [-7.89, 1.37, 28.97], [-4.0, 5.25, 7.71], [-2.0, 4.08, 7.01], [-2.0, 2.85, 9.15], [-4.0, 1.43, 9.26], [-3.99, 5.65, 11.26], [-2.0, 4.22, 11.22], [-2.0, 2.84, 13.24], [-4.0, 1.42, 13.24], [-4.0, 0.0, 15.24], [-2.0, 4.25, 15.24], [-2.0, 2.84, 17.24], [-4.0, 1.42, 17.24], [-4.0, 0.0, 19.23], [-2.0, 4.25, 19.23], [-2.0, 2.84, 21.23], [-4.0, 1.42, 21.23], [-4.0, 0.0, 23.23], [-2.0, 4.25, 23.23], [-2.04, 2.85, 25.23], [-4.0, 1.43, 25.23], [-3.99, 0.2, 27.33], [-2.11, 4.3, 27.21], [-1.9, 2.96, 29.18], [-3.99, 1.61, 29.36], [-0.0, 5.25, 7.71], [-9.99, 4.08, 7.01], [-9.99, 2.85, 9.15], [-0.0, 1.43, 9.26], [-11.98, 5.65, 11.26], [-9.99, 4.22, 11.22], [-9.99, 2.84, 13.24], [0.0, 1.42, 13.24], [0.0, 0.0, 15.24], [-9.99, 4.25, 15.24], [-9.99, 2.84, 17.24], [0.0, 1.42, 17.24], [0.0, 0.0, 19.23], [-9.99, 4.25, 19.23], [-9.99, 2.84, 21.23], [0.0, 1.42, 21.23], [0.0, 0.0, 23.23], [-9.99, 4.25, 23.23], [-9.99, 2.79, 25.16], [-0.02, 1.43, 25.24], [-0.04, 5.51, 27.1], [-9.99, 4.18, 27.14], [-9.99, 2.67, 29.02], [-0.1, 1.36, 28.97], [-4.0, 3.69, 48.99], [-1.0, 3.69, 47.54], [-4.0, 5.11, 47.9], [-2.12, 5.11, 47.86], [-11.87, 5.11, 47.86], [-4.0, 3.69, 46.51], [-1.0, 3.69, 45.76], [-4.0, 3.69, 44.64], [-1.0, 5.11, 44.5], [-11.17, 5.11, 44.57], [-2.82, 5.11, 44.57], [-1.0, 3.69, 43.34], [-4.0, 3.69, 42.66], [-1.0, 3.69, 41.44], [-4.0, 5.11, 41.44], [-2.17, 5.11, 41.44], [-11.82, 5.11, 41.43], [-4.0, 3.69, 40.21], [-1.0, 3.69, 39.53], [-4.0, 3.69, 38.31], [-1.0, 5.11, 38.31], [-11.16, 5.11, 38.31], [-2.83, 5.11, 38.3], [-1.0, 3.69, 37.08], [-4.0, 3.69, 36.4], [-0.99, 3.69, 35.2], [-4.0, 5.14, 35.22], [-2.18, 5.11, 35.13], [-11.84, 5.12, 35.16], [-4.0, 3.71, 34.02], [-0.97, 3.72, 33.19], [-4.0, 3.72, 32.28], [-0.98, 5.09, 31.94], [-11.13, 5.13, 31.77], [-2.84, 5.08, 31.85], [-1.07, 3.63, 30.68], [-9.99, 3.69, 48.99], [-7.0, 3.69, 47.54], [-9.99, 5.11, 47.9], [-8.11, 5.11, 47.86], [-5.88, 5.11, 47.86], [-9.99, 3.69, 46.51], [-7.0, 3.69, 45.76], [-9.99, 3.69, 44.64], [-7.0, 5.11, 44.5], [-5.18, 5.11, 44.57], [-8.81, 5.11, 44.57], [-7.0, 3.69, 43.34], [-9.99, 3.69, 42.66], [-7.0, 3.69, 41.44], [-9.99, 5.11, 41.44], [-8.17, 5.11, 41.44], [-5.83, 5.11, 41.43], [-9.99, 3.69, 40.21], [-7.0, 3.69, 39.53], [-9.99, 3.69, 38.31], [-7.0, 5.11, 38.31], [-5.17, 5.11, 38.31], [-8.82, 5.11, 38.3], [-7.0, 3.69, 37.08], [-9.99, 3.69, 36.4], [-7.01, 3.69, 35.2], [-9.99, 5.06, 35.19], [-8.15, 5.12, 35.15], [-5.82, 5.11, 35.14], [-10.0, 3.7, 33.98], [-7.02, 3.72, 33.19], [-9.99, 3.67, 31.24], [-7.02, 5.09, 31.94], [-5.15, 5.08, 31.84], [-8.85, 5.13, 31.77], [-6.93, 3.63, 30.68], [-4.0, 0.86, 48.99], [-1.0, 0.85, 47.54], [-4.0, 2.27, 47.9], [-2.12, 2.27, 47.86], [-11.87, 2.27, 47.86], [-4.0, 0.85, 46.51], [-1.0, 0.85, 45.76], [-4.0, 0.85, 44.64], [-1.0, 2.27, 44.5], [-11.17, 2.27, 44.57], [-2.82, 2.27, 44.57], [-1.0, 0.85, 43.34], [-4.0, 0.85, 42.66], [-1.0, 0.85, 41.44], [-4.0, 2.27, 41.44], [-2.17, 2.27, 41.44], [-11.82, 2.28, 41.43], [-4.0, 0.85, 40.21], [-1.0, 0.85, 39.53], [-4.0, 0.85, 38.31], [-1.0, 2.27, 38.31], [-11.16, 2.27, 38.31], [-2.83, 2.28, 38.3], [-1.0, 0.85, 37.08], [-4.0, 0.85, 36.4], [-1.01, 0.85, 35.21], [-4.0, 2.25, 35.2], [-2.18, 2.27, 35.11], [-11.84, 2.26, 35.13], [-4.0, 0.84, 33.89], [-0.99, 0.82, 33.19], [-4.0, 0.89, 31.88], [-0.96, 2.27, 32.05], [-11.13, 2.23, 31.91], [-2.83, 2.34, 32.02], [-1.01, 0.88, 30.69], [-9.99, 0.86, 48.99], [-7.0, 0.85, 47.54], [-9.99, 2.27, 47.9], [-8.11, 2.27, 47.86], [-5.88, 2.27, 47.86], [-9.99, 0.85, 46.51], [-7.0, 0.85, 45.76], [-9.99, 0.85, 44.64], [-7.0, 2.27, 44.5], [-5.18, 2.27, 44.57], [-8.81, 2.27, 44.57], [-7.0, 0.85, 43.34], [-9.99, 0.85, 42.66], [-7.0, 0.85, 41.44], [-9.99, 2.27, 41.44], [-8.17, 2.27, 41.44], [-5.83, 2.28, 41.43], [-9.99, 0.85, 40.21], [-7.0, 0.85, 39.53], [-9.99, 0.85, 38.31], [-7.0, 2.27, 38.31], [-5.17, 2.27, 38.31], [-8.82, 2.28, 38.3], [-7.0, 0.85, 37.08], [-9.99, 0.85, 36.4], [-7.0, 0.85, 35.21], [-9.99, 2.32, 35.18], [-8.15, 2.26, 35.12], [-5.82, 2.27, 35.11], [-10.0, 0.83, 33.99], [-7.0, 0.82, 33.18], [-9.99, 0.83, 32.26], [-7.04, 2.27, 32.05], [-5.17, 2.34, 32.02], [-8.85, 2.22, 31.91], [-6.99, 0.88, 30.69]], "relaxed_positions_A": [[-7.99, 5.25, 7.71], [-6.0, 4.08, 7.01], [-5.99, 2.85, 9.15], [-7.99, 1.43, 9.26], [-7.99, 5.65, 11.26], [-5.99, 4.22, 11.22], [-5.99, 2.84, 13.24], [-7.99, 1.42, 13.24], [-7.99, 0.0, 15.24], [-5.99, 4.25, 15.24], [-5.99, 2.84, 17.24], [-7.99, 1.42, 17.24], [-7.99, 0.0, 19.23], [-5.99, 4.25, 19.23], [-5.99, 2.84, 21.23], [-7.99, 1.42, 21.23], [-7.99, 0.0, 23.23], [-5.99, 4.25, 23.23], [-5.98, 2.89, 25.28], [-7.97, 1.44, 25.14], [-8.03, 5.67, 27.08], [-6.04, 4.23, 27.35], [-6.31, 2.68, 29.34], [-8.19, 1.18, 29.08], [-4.0, 5.25, 7.71], [-2.0, 4.08, 7.01], [-2.0, 2.85, 9.15], [-4.0, 1.43, 9.26], [-3.99, 5.65, 11.26], [-2.0, 4.22, 11.22], [-2.0, 2.84, 13.24], [-4.0, 1.42, 13.24], [-4.0, 0.0, 15.24], [-2.0, 4.25, 15.24], [-2.0, 2.84, 17.24], [-4.0, 1.42, 17.24], [-4.0, 0.0, 19.23], [-2.0, 4.25, 19.23], [-2.0, 2.84, 21.23], [-4.0, 1.42, 21.23], [-4.0, 0.0, 23.23], [-2.0, 4.25, 23.23], [-2.07, 2.84, 25.25], [-4.04, 1.4, 25.27], [-4.09, 0.06, 27.35], [-2.1, 4.3, 27.26], [-1.76, 3.04, 29.31], [-3.93, 1.67, 29.31], [-0.0, 5.25, 7.71], [-9.99, 4.08, 7.01], [-9.99, 2.85, 9.15], [-0.0, 1.43, 9.26], [-11.98, 5.65, 11.26], [-9.99, 4.22, 11.22], [-9.99, 2.84, 13.24], [0.0, 1.42, 13.24], [0.0, 0.0, 15.24], [-9.99, 4.25, 15.24], [-9.99, 2.84, 17.24], [0.0, 1.42, 17.24], [0.0, 0.0, 19.23], [-9.99, 4.25, 19.23], [-9.99, 2.84, 21.23], [0.0, 1.42, 21.23], [0.0, 0.0, 23.23], [-9.99, 4.25, 23.23], [-10.0, 2.78, 25.18], [-0.05, 1.45, 25.22], [-0.07, 5.57, 27.11], [-10.05, 4.24, 27.1], [-9.88, 2.77, 28.99], [-0.03, 1.42, 29.02], [-3.65, 3.65, 49.16], [-0.65, 3.65, 47.71], [-3.65, 5.07, 48.07], [-1.77, 5.07, 48.03], [-11.52, 5.07, 48.03], [-3.65, 3.65, 46.68], [-0.66, 3.65, 45.93], [-3.65, 3.65, 44.81], [-0.66, 5.06, 44.68], [-10.83, 5.06, 44.74], [-2.47, 5.06, 44.74], [-0.65, 3.65, 43.51], [-3.65, 3.65, 42.83], [-0.66, 3.65, 41.61], [-3.65, 5.06, 41.61], [-1.82, 5.06, 41.61], [-11.47, 5.07, 41.61], [-3.65, 3.65, 40.38], [-0.66, 3.65, 39.7], [-3.65, 3.65, 38.48], [-0.66, 5.06, 38.48], [-10.82, 5.06, 38.48], [-2.48, 5.07, 38.48], [-0.65, 3.65, 37.25], [-3.65, 3.65, 36.57], [-0.64, 3.66, 35.34], [-3.66, 5.11, 35.36], [-1.82, 5.06, 35.32], [-11.49, 5.08, 35.3], [-3.61, 3.67, 34.18], [-0.68, 3.69, 33.29], [-3.6, 3.67, 32.44], [-0.65, 5.07, 32.02], [-10.8, 5.09, 31.88], [-2.51, 5.08, 31.89], [-0.77, 3.65, 30.74], [-9.65, 3.65, 49.16], [-6.65, 3.65, 47.71], [-9.64, 5.07, 48.07], [-7.77, 5.07, 48.03], [-5.53, 5.07, 48.03], [-9.64, 3.65, 46.68], [-6.65, 3.65, 45.93], [-9.65, 3.65, 44.81], [-6.65, 5.06, 44.68], [-4.83, 5.06, 44.74], [-8.46, 5.06, 44.74], [-6.65, 3.65, 43.51], [-9.65, 3.65, 42.83], [-6.65, 3.65, 41.61], [-9.65, 5.06, 41.61], [-7.82, 5.06, 41.61], [-5.48, 5.07, 41.61], [-9.65, 3.65, 40.38], [-6.65, 3.65, 39.7], [-9.65, 3.65, 38.48], [-6.65, 5.06, 38.48], [-4.82, 5.06, 38.48], [-8.48, 5.07, 38.48], [-6.65, 3.65, 37.25], [-9.65, 3.65, 36.57], [-6.67, 3.65, 35.34], [-9.65, 5.02, 35.34], [-7.82, 5.06, 35.37], [-5.49, 5.05, 35.34], [-9.66, 3.65, 34.14], [-6.66, 3.67, 33.38], [-9.6, 3.64, 31.33], [-6.65, 5.06, 32.1], [-4.78, 4.99, 32.04], [-8.5, 5.07, 31.98], [-6.63, 3.55, 30.88], [-3.65, 0.81, 49.16], [-0.65, 0.81, 47.71], [-3.65, 2.23, 48.07], [-1.77, 2.23, 48.03], [-11.52, 2.23, 48.03], [-3.65, 0.81, 46.68], [-0.66, 0.81, 45.93], [-3.65, 0.81, 44.81], [-0.66, 2.23, 44.68], [-10.83, 2.23, 44.74], [-2.47, 2.23, 44.74], [-0.65, 0.81, 43.51], [-3.65, 0.81, 42.83], [-0.66, 0.81, 41.61], [-3.65, 2.23, 41.61], [-1.82, 2.23, 41.61], [-11.47, 2.23, 41.61], [-3.65, 0.81, 40.38], [-0.66, 0.81, 39.7], [-3.65, 0.81, 38.48], [-0.66, 2.23, 38.48], [-10.82, 2.23, 38.48], [-2.48, 2.23, 38.48], [-0.65, 0.81, 37.25], [-3.65, 0.81, 36.57], [-0.67, 0.81, 35.34], [-3.66, 2.19, 35.34], [-1.82, 2.25, 35.29], [-11.49, 2.22, 35.28], [-3.65, 0.8, 34.13], [-0.64, 0.8, 33.28], [-3.77, 0.84, 31.62], [-0.63, 2.25, 32.14], [-10.81, 2.2, 31.97], [-2.49, 2.27, 32.0], [-0.71, 0.87, 30.75], [-9.65, 0.81, 49.16], [-6.65, 0.81, 47.71], [-9.64, 2.23, 48.07], [-7.77, 2.23, 48.03], [-5.53, 2.23, 48.03], [-9.64, 0.81, 46.68], [-6.65, 0.81, 45.93], [-9.65, 0.81, 44.81], [-6.65, 2.23, 44.68], [-4.83, 2.23, 44.74], [-8.46, 2.23, 44.74], [-6.65, 0.81, 43.51], [-9.65, 0.81, 42.83], [-6.65, 0.81, 41.61], [-9.65, 2.23, 41.61], [-7.82, 2.23, 41.61], [-5.48, 2.23, 41.61], [-9.65, 0.81, 40.38], [-6.65, 0.81, 39.7], [-9.65, 0.81, 38.48], [-6.65, 2.23, 38.48], [-4.82, 2.23, 38.48], [-8.48, 2.23, 38.48], [-6.65, 0.81, 37.25], [-9.65, 0.81, 36.57], [-6.65, 0.81, 35.35], [-9.65, 2.27, 35.33], [-7.82, 2.23, 35.34], [-5.48, 2.24, 35.32], [-9.67, 0.8, 34.12], [-6.69, 0.77, 33.46], [-9.64, 0.8, 32.36], [-6.66, 2.19, 32.26], [-4.78, 2.29, 32.25], [-8.5, 2.2, 32.07], [-6.41, 0.84, 31.06]], "largest_force_eV_per_A": 0.254}, "notes_on_the_results": {"warnings": ["Relaxation hadn't settled in the joined cell (0.25 eV/Å)."]}, "run_times": ["structure search with the learned potential PET-MAD and D3 (216 atoms): 965 s on 16 vCPUs (AMD EPYC).", "r²SCAN+rVV10 potentials and edges of a bulk crystal in our DFT code, 2 runs (4 to 6 atoms): 4 to 7 s each on 16 vCPUs (AMD EPYC, Intel Xeon).", "HSE06 band edges of a bulk crystal in our DFT code, 2 runs (4 to 6 atoms): 5 to 9 s each on 16 vCPUs (AMD EPYC).", "r²SCAN+rVV10 relaxation of a slab in our DFT code, 9 runs (72 to 216 atoms): 60 to 4,105 s each on 16 vCPUs (AMD EPYC, Intel Xeon).", "r²SCAN+rVV10 single point of a slab in our DFT code, 5 runs (72 to 216 atoms): 38 to 634 s each on 16 vCPUs (AMD EPYC, Intel Xeon)."]}